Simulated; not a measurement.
{"formula": "Ba2Cu3F12", "space_group": "P-1", "property": "magnetic ground state among collinear orders", "method": {"name": "r²SCAN", "program": "dft", "known_error": "On insulators without a U in our tests, it told rightly whether a magnet has a net moment or is an antiferromagnet in 124 of 135, missed measured ordered moments by 0.4 μB on average, and gave an order to 9 of 22 that really have none. Its competing phases and elements may have used one too. Put on one zero, their energies agreed within 0.13 meV per atom in nine of ten, but about one magnetic run in fifty ended in another state."}, "notes": ["The moments are spins alone, and a site's is that within a sphere whose radius is about 0.4 of its atom's shortest bond.", "A label such as Cu1 counts that element's sites, in the structure's order."], "caution": "Some of these results are doubtful; see the notes after them.", "values": {"magnetic_order": "antiferromagnetic", "kind_of_order_is_decided_in_this_method": true, "net_moment_μB_per_formula_unit": 0.0, "site_moments_μB": {"Cu1": [1.06, -1.06], "Cu2": [1.08, -1.08], "F1": [0.11, -0.11], "F3": [0.15, -0.15], "F4": [0.16, -0.16], "F5": [0.12, -0.12], "F6": [0.11, -0.11]}, "list_of_orders": [{"order": "the ground state's order (spins opposed in none of the Cu2–Cu2 pairs at 3.00 Å, all of the Cu1–Cu2 pairs at 3.51 Å and none at 3.58 Å)", "energy_meV_per_magnetic_atom": -11.1}, {"order": "parallel spins", "energy_meV_per_magnetic_atom": 0}, {"order": "spins opposed in all of the Cu2–Cu2 pairs at 3.00 Å, none of the Cu1–Cu2 pairs at 3.51 Å and none at 3.58 Å", "energy_meV_per_magnetic_atom": 9.5}]}, "structure": {"cell": {"a": 5.268, "b": 6.831, "c": 7.389, "alpha": 64.28, "beta": 71.01, "gamma": 73.35}, "sites": [["Ba", "2i", 0.2093, 0.2943, 0.2581], ["Cu", "1a", 0, 0, 0], ["Cu", "2i", 0.44, 0.7227, 0.337], ["F", "2i", 0.0503, 0.7179, 1.0001], ["F", "2i", 0.1066, 0.8861, 0.2586], ["F", "2i", 0.254, 0.4637, 0.5418], ["F", "2i", 0.3771, 0.0311, 0.8401], ["F", "2i", 0.3206, 0.8453, 0.5389], ["F", "2i", 0.4686, 0.4074, 0.8554]], "relaxed_in": "r²SCAN", "starting_structure": "a guess, made by putting other elements into another crystal's structure, and relaxing or resizing it with learned potentials"}, "ground_state": {"method": "r²SCAN", "program": "dft", "energy_above_hull_meV_per_atom": 0}, "notes_on_the_results": {"notes": ["By their coarse meshes of k-points, the list's energies can be several meV off.", "Spins are parallel out to 3.00 Å, and opposed in all of the Cu1–Cu2 pairs at 3.51 Å and in none at 3.58 Å. The spins form (101) layers 1.0 to 2.5 Å apart, three up and three down.", "This is the lowest state found from 29 collinear starts. The list's distances and energies, per Cu, are from rougher runs with fewer k-points, on one structure close to the final one. With the two compared states relaxed and with the full k-points, this state lies 7.6 meV per Cu below parallel spins. The list leaves out further states, from +25 up.", "Without a U, the gap in r²SCAN of a compound with moments on an open d shell can be several times too narrow."]}}